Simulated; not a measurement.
{"formula": "HgSO4·3H2O", "space_group": "Cc", "property": "band gap", "method": {"name": "HSE06, without phonons or spin–orbit coupling, but for the values that name the coupling", "program": "dft", "known_error": "In our tests on crystals other than halides to which it gave 4 to 6 eV, HSE06 missed 14 measured band gaps by 0.4 eV on average, nearly always too narrow, and 28 edges of absorption by as much, either way."}, "notes": ["The change that spin–orbit coupling makes to the gap is from HSE06 made self-consistent with it.", "Coordinates of k are in the reciprocal axes of the conventional cell."], "structure": {"cell": {"a": 5.803, "b": 13.212, "c": 7.695, "beta": 92.92}, "sites": [["Hg", "4a", 0, 0.1227, 0], ["H", "4a", 0.0495, 0.3321, 0.5304], ["H", "4a", 0.1088, 0.1096, 0.3664], ["H", "4a", 0.1674, 0.3037, 0.7158], ["H", "4a", 0.2475, 0.1982, 0.2836], ["H", "4a", 0.3943, 0.0788, 0.7879], ["H", "4a", 0.4151, 0.0209, 0.9692], ["S", "4a", 0.2334, 0.3764, 0.0706], ["O", "4a", 0.0255, 0.4376, 0.1003], ["O", "4a", 0.1841, 0.2965, 0.9398], ["O", "4a", 0.1824, 0.2979, 0.5892], ["O", "4a", 0.2064, 0.1266, 0.2698], ["O", "4a", 0.3093, 0.3268, 0.2374], ["O", "4a", 0.3589, 0.0846, 0.912], ["O", "4a", 0.4201, 0.4428, 0.0096]], "relaxed_in": "r²SCAN+rVV10", "starting_structure": "a guess, made by putting other elements into another crystal's structure, and relaxing or resizing it with learned potentials"}, "values": {"band_gap_eV": 4.46, "gap_type": "indirect", "valence_top_at": "zone-boundary point k = (0, 1, 0)", "conduction_bottom_at": "Γ", "least_direct_gap_eV": 4.64, "least_direct_gap_at": "Γ", "band_gap_with_spin_orbit_eV": 4.42, "least_direct_gap_with_spin_orbit_eV": 4.59}, "ground_state": {"method": "r²SCAN+rVV10", "program": "dft", "energy_above_hull_meV_per_atom": 5, "band_gap_eV": 3.16, "band_gap_with_spin_orbit_eV": 3.12, "magnetic_order": "none"}, "run_times": {"this_property": ["HSE06 single point with band energies (30 atoms, 24 k-points, bands at 3 k-points): 27 s on 16 vCPUs (Intel Xeon).", "HSE06 single point (30 atoms, 12 k-points): 9 s on 16 vCPUs (AMD EPYC).", "HSE06+SOC single point (30 atoms, 12 k-points): 2.1 min on 16 vCPUs (Intel Xeon).", "Together these used 43 vCPU-minutes."]}}